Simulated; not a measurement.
{"series": "Adsorption of B2H6 on β-Si₃N₄(0001)", "what_changes": "how the surface is ended", "about": "These values are gathered from the members' own records, and the series may have further members that aren't given here. A pair of members is compared in the methods that have both. The methods disagree on it if two put it in opposite orders, each by more than any stated margin, and it's otherwise too close to tell if one is within that margin. Signs are counted likewise. A percentage is null where the mean size is within the margin. Agreement between methods doesn't show that they're right.", "quantities": [{"quantity": "adsorption energy, in eV", "methods_and_checks": ["Plane-wave PAW DFT, with one adsorbate in a periodic slab's cell. A learned potential proposed the poses, r²SCAN+rVV10 relaxed the best, and the other functionals took its lowest structure, which they relaxed again on metals and left as it was elsewhere, so another form may be lower in them. Each value is for the lowest structure found in which the adsorbate stays whole, counted from the clean slab and the free adsorbate, and is negative for binding. A member that reacted in every start, or in effect in its lowest structure, is missing. Reactions weren't searched for and no barrier was calculated, so a member with no remark on a lower product may be only metastable too. Members can also differ in their cell, as each one's coverage shows, and unlike surfaces in their slab's thickness and in how fully they're ended."], "members": [{"member": "bare β-Si₃N₄(0001)", "note": "0.7 per nm²; H bonded to the surface's Si at 1.70 Å; counted from a metastable form of the clean slab; the search also met a lower product of a reaction, at -4.10 eV in r²SCAN+rVV10; its class is unchecked against measurements", "r²SCAN+rVV10": -0.83, "rev-vdW-DF2": -0.75, "RPBE-D3": -0.72, "HSE06-D3": -0.9, "ωB97M-V": -0.79}, {"member": "β-Si₃N₄(0001) with 6.0 F and 6.0 NH per nm²", "note": "0.7 per nm²; no bond to the surface; its class is unchecked against measurements", "r²SCAN+rVV10": -0.29, "rev-vdW-DF2": -0.25, "RPBE-D3": -0.28, "HSE06-D3": -0.31, "ωB97M-V": -0.32}, {"member": "β-Si₃N₄(0001) with 6.0 NH₂ and 6.0 NH per nm²", "note": "0.7 per nm²; no bond to the surface; its class is unchecked against measurements", "r²SCAN+rVV10": -0.33, "rev-vdW-DF2": -0.3, "RPBE-D3": -0.34, "HSE06-D3": -0.35, "ωB97M-V": -0.35}, {"member": "β-Si₃N₄(0001) with 6.0 OH and 6.0 NH per nm²", "note": "0.7 per nm²; no bond to the surface; counted from a metastable form of the clean slab; its class is unchecked against measurements", "r²SCAN+rVV10": -0.3, "rev-vdW-DF2": -0.26, "RPBE-D3": -0.28, "HSE06-D3": -0.31, "ωB97M-V": -0.33}], "agreement": {"margin": 0.05, "all methods": {"on_each_member's_sign": {"agree": 4, "disagree": 0}, "on_each_pair's_order": {"agree": 3, "disagree": 0, "too_close_to_tell": 3}}, "rev-vdW-DF2 against r²SCAN+rVV10": {"on_each_member's_sign": {"agree": 4, "disagree": 0}, "on_each_pair's_order": {"agree": 3, "disagree": 0, "too_close_to_tell": 3}, "mean_difference": 0.0475, "mean_absolute_difference_as_percent_of_the_mean_size": 10.9, "mean_absolute_difference_in_changes_between_members_as_percent_of_their_mean_size": 9.1}, "RPBE-D3 against r²SCAN+rVV10": {"on_each_member's_sign": {"agree": 4, "disagree": 0}, "on_each_pair's_order": {"agree": 3, "disagree": 0, "too_close_to_tell": 3}, "mean_difference": 0.0325, "mean_absolute_difference_as_percent_of_the_mean_size": 8.6, "mean_absolute_difference_in_changes_between_members_as_percent_of_their_mean_size": 22.4}, "HSE06-D3 against r²SCAN+rVV10": {"on_each_member's_sign": {"agree": 4, "disagree": 0}, "on_each_pair's_order": {"agree": 3, "disagree": 0, "too_close_to_tell": 3}, "mean_difference": -0.03, "mean_absolute_difference_as_percent_of_the_mean_size": 6.9, "mean_absolute_difference_in_changes_between_members_as_percent_of_their_mean_size": 10.9}, "ωB97M-V against r²SCAN+rVV10": {"on_each_member's_sign": {"agree": 4, "disagree": 0}, "on_each_pair's_order": {"agree": 3, "disagree": 0, "too_close_to_tell": 3}, "mean_difference": -0.01, "mean_absolute_difference_as_percent_of_the_mean_size": 6.9, "mean_absolute_difference_in_changes_between_members_as_percent_of_their_mean_size": 13.3}}}]}